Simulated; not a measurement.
{"reaction": "TaH3(CH3O)2 + H2 → TaH4(CH3O) + CH3OH", "what": "Hydrogenolysis in the gas: one H of H2 takes the place of CH3O on Ta, and that leaves with the other.", "about": "One reaction of two uncharged molecules in the gas. The first is a precursor for atomic layer or chemical vapour deposition, a fragment of one or the product of its earlier exchanges, and the other a co-reactant, etchant, by-product or radical that it may meet. Such reactions run where doses overlap, and are only analogues of those on a surface. The reaction was listed by rule, so the same pair may react faster in another way, and its molecules may never have been made. Each is taken as a monomer, though some, such as BH3 and many of Al's, dimerise. Formulas show which atoms are joined, and no multiple bonds.", "method": {"program": "PySCF 2.15.1, in Gaussian basis sets with density fitting. Elements beyond Kr have scalar-relativistic core potentials, and lighter ones no relativity.", "search": "The learned potential OrbMol-v2 searched each molecule's shapes, conformers and spins. It sought the path from random guesses with the bonds half made, and by drawing the free molecules together, and followed each saddle down on both sides. Isomers of one complex are taken to interconvert freely.", "structures": "The lowest few forms of each molecule and the lowest path's saddles were relaxed in ωB97X-D3(BJ), in def2-TZVP with def2-SVP on C and H. So were that path's intermediates, and the reactants' complex and the deepest one where the potential binds them by over 34 kJ/mol, in one whole spin. That functional also gave the harmonic vibrations (by finite differences), the dipoles, the Mayer bond orders and the Hirshfeld charges, whose free atoms are spherical, spin-restricted Hartree–Fock ones.", "energies": "Single points on those structures in def2-TZVPD, with no counterpoise correction. ωB97M-V is the main method, and each molecule has the spin that is lowest in it. Open shells are unrestricted, and so is a singlet saddle, pair's complex or molecule with a partly filled d shell, where ωB97X-D3(BJ) finds that lower. Those states were tested for stability only in that functional, from which the others start. The d⁰ molecules of Cr, Ru and Os were tested too, unless a doubt says otherwise, but are taken as open shells only where all four functionals prefer that by 8 kJ/mol or more, since exact exchange favours it. Other singlet molecules are restricted and untested. r²SCAN has no exact exchange, and usually puts barriers too low. Spin–orbit coupling is left out, but for the levels of free O, OH and halogen atoms, which are from separate first-order PBE0 runs in our DFT code.", "CCSD(T)": "On restricted Hartree–Fock orbitals with a frozen core, in def2-TZVPP, plus MP2's change on going to def2-QZVPP. It isn't extrapolated to a complete basis. Transition metals' outer s and p shells, and the d shells of Ga to Br and In to I, are correlated in these valence bases with no counterpoise correction, which overbinds their saddles and complexes (by up to 26 kJ/mol, or 39%, in a few tests in MP2).", "thermal_terms": "Ideal gases at 1 bar, of rigid rotors with unscaled harmonic vibrations, each in one conformer. The entropy of modes under about 100 cm⁻¹ is damped by Grimme's formula. All the methods share these terms.", "rates": "Transition-state theory from the free reactants over each saddle, with Eckart's tunnelling. That is in series with their meeting, as hard spheres 5 Å across, and with the products' parting, by detailed balance with such a meeting (or for a single product, with its falling apart at kT/h). They're forward rates, in the limit of high pressure, with any complex in a steady state. An error of 10 kJ/mol changes one eightfold at 300 °C. The shared entropies' error can be tenfold too, and isn't in the spread."}, "known_errors": ["Against measurements on small molecules, ωB97M-V missed three of our five marks. Its reaction enthalpies are off by 7 kJ/mol on average (8%) in 27 cases with no transition metal, which passed, and by 20 (24%) in 14 with one, which missed. Its 16 rates of abstraction are off threefold on average, which passed. Its 12 other rates are off twentyfold, and their changes between like cases by 106%, which missed. The worst are its only two of transition metals: Ti(NMe2)4 with NH3 is ten million times too slow, for no known reason, and Fe(CO)4 with H2, which changes spin, 20,000 times too fast. Its 20 activation energies are off by 7 kJ/mol (42%), which missed. In that order CCSD(T), which lacks that Ti case, is off by 6%, 16%, elevenfold, eightfold and 21%. Four more cases have no calculated rate. Nearly all the rates are of silanes and germanes, and none is of Mo, W, Ru, Rh or Ir, nor of an exchange between centres, a silylation, an addition to an oxo or a transfer of O.", "In 47 random cases with a rate, most of them small, a separate search from other random starts gave one over ten times higher in 1 (2%), by 300,000 times, and over ten times lower in 2.", "DFT refines only the potential's lowest saddle for a stage, unless that fails. "], "molecules": {"TaH3(CH3O)2": {"spin": "singlet", "reacting_bonds": ["Ta–O 1.86 Å, order 1.14"], "charges_e": ["Ta +0.59"], "dipole_D": 4.56, "symmetry_number": 2}, "H2": {"spin": "singlet", "reacting_bonds": ["H–H 0.76 Å, order 1.00"], "dipole_D": 0.0, "symmetry_number": 2}, "TaH4(CH3O)": {"spin": "singlet", "reacting_bonds": ["Ta–H 1.75 Å, order 0.97"], "charges_e": ["Ta +0.60"], "dipole_D": 2.88, "symmetry_number": 1}, "CH3OH": {"spin": "singlet", "reacting_bonds": ["H–O 0.96 Å, order 0.98"], "dipole_D": 1.78, "symmetry_number": 1}}, "reaction_enthalpy_at_298_K_kJ_mol": {"ωB97M-V": 200.0, "PW6B95-D3(BJ)": 203.1, "PBE0-D3(BJ)": 194.9, "r²SCAN-D4": 207.3, "CCSD(T)": 209.8, "range": "14.9 kJ/mol, 7% of their mean size", "signs": "agree"}, "of_which_zero_point_kJ_mol": 14.7, "reaction_entropy_at_298_K_J_mol_K": 41.7, "ωB97M-V_reaction_free_energy_at_1_bar_kJ_mol": {"100 °C": 183.5, "200 °C": 178.4, "300 °C": 173.3, "400 °C": 168.3}, "paths": [{"whole_spin": "singlet", "tries": 144, "path": "The lowest found. A lower one may exist.", "stages": [{"saddle_between": "the reactants' complex and the products' complex, by descents on the potential, whose saddle is like this one", "imaginary_mode_cm-1": "1195i", "enthalpy_over_the_free_reactants_at_298_K_kJ_mol": {"ωB97M-V": 142.7, "PW6B95-D3(BJ)": 147.2, "PBE0-D3(BJ)": 132.9, "r²SCAN-D4": 137.2, "CCSD(T)": 146.8, "range": "14.3 kJ/mol, 10% of their mean size", "signs": "agree"}, "of_which_zero_point_kJ_mol": 11.8, "entropy_at_298_K_J_mol_K": -120.2, "parting": ["Ta–O 2.09 Å, order 0.57", "H–H 1.14 Å, order 0.37"], "forming": ["Ta–H 1.99 Å, order 0.53", "H–O 1.14 Å, order 0.50"], "other_bonds_between_the_two": ["Ta–H 2.11 Å, order 0.20"], "charge_on_the_first_reactants_atoms_e": 0.01, "structure_Å": "Ta 0.00 0.00 0.00; C -0.44 2.48 2.03; H -1.51 2.71 2.21; H 0.04 2.22 2.98; H 0.05 3.37 1.60; O -0.34 1.40 1.13; C 2.82 -1.56 -0.60; H 3.19 -2.15 -1.45; H 2.58 -2.22 0.25; H 3.60 -0.84 -0.29; O 1.63 -0.87 -0.97; H -1.34 -1.09 0.28; H 0.44 -1.25 1.21; H -1.26 0.02 -1.23; H 0.81 1.04 -1.48; H 1.52 0.15 -1.45"}], "lowest_complexes_found": [{"what": "the products' complex", "enthalpy_over_the_free_reactants_at_298_K_kJ_mol": {"ωB97M-V": 110.0, "PW6B95-D3(BJ)": 119.4, "PBE0-D3(BJ)": 112.7, "r²SCAN-D4": 122.1, "range": "12.1 kJ/mol, 10% of their mean size", "signs": "agree"}, "entropy_at_298_K_J_mol_K": -114.4, "parting": ["Ta–O 2.24 Å, order 0.36", "H–H 2.21 Å, order 0.00"], "forming": ["Ta–H 1.82 Å, order 0.94", "H–O 0.97 Å, order 0.94"], "charge_on_the_first_reactants_atoms_e": -0.02}]}], "rates": {"°C": [100, 200, 300, 400], "log10_rate_constant_cm3_per_molecule_and_s": {"ωB97M-V": [-35.1, -29.1, -25.5, -23.3], "PW6B95-D3(BJ)": [-35.5, -29.4, -25.9, -23.6], "PBE0-D3(BJ)": [-34.4, -28.5, -24.8, -22.6], "r²SCAN-D4": [-36.1, -29.8, -25.8, -23.2], "CCSD(T)": [-36.4, -30.1, -26.1, -23.7], "range": [2.0, 1.6, 1.3, 1.1]}, "ωB97M-V_log10_chance_per_collision": [-26.3, -20.3, -16.8, -14.6], "ωB97M-V_limited_at_300_°C_by": "a saddle", "ωB97M-V_tunnelling_factor_at_the_highest_saddle": [1.0, 1.0, 1.0, 1.0]}, "run_times": ["search over shapes, conformers and spins, with the learned potential OrbMol-v2, 4 runs (2 to 14 atoms): 12 to 36 s each on 4 vCPUs (AMD EPYC, Intel Xeon).", "ωB97X-D3(BJ) relaxations and vibrations, and single points in four functionals, in PySCF, 3 runs (10 to 14 atoms): 307 to 468 s each on 8 vCPUs (AMD EPYC).", "search for forms with the ligands in other places, with the learned potential OrbMol-v2, 2 runs (10 to 14 atoms): 38 to 40 s each on 4 vCPUs (AMD EPYC).", "ωB97X-D3(BJ) relaxations and vibrations, and single points in four functionals, in PySCF, 3 runs (2 to 10 atoms): 8 to 404 s each on 4 vCPUs (AMD EPYC, Intel Xeon).", "search for a reaction's path, with the learned potential OrbMol-v2, 2 runs (16 atoms): 491 to 518 s each on 16 vCPUs (AMD EPYC).", "ωB97X-D3(BJ) saddle search and vibrations, and single points in four functionals, in PySCF (16 atoms): 788 s on 8 vCPUs (Intel Xeon).", "ωB97X-D3(BJ) relaxation of a complex, its vibrations, and single points in four functionals, in PySCF (16 atoms): 879 s on 8 vCPUs (AMD EPYC).", "CCSD(T) in a triple-zeta basis, and MP2 in that and a quadruple-zeta one, in PySCF, 2 runs (14 to 16 atoms): 918 to 1,759 s each on 16 vCPUs (AMD EPYC, Intel Xeon).", "CCSD(T) in a triple-zeta basis, and MP2 in that and a quadruple-zeta one, in PySCF, 2 runs (2 to 6 atoms): 4 to 21 s each on 4 vCPUs (AMD EPYC).", "CCSD(T) in a triple-zeta basis, and MP2 in that and a quadruple-zeta one, in PySCF (10 atoms): 529 s on 8 vCPUs (AMD EPYC)."]}